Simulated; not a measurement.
{"reaction": "Rh(EtCp) + Cl2 → Rh(EtCp)Cl2", "what": "Oxidative addition in the gas: the metal inserts into the Cl–Cl bond of Cl2.", "abbreviations": {"EtCp": "ethylcyclopentadienyl, C7H9"}, "about": "One reaction of two uncharged molecules in the gas. The first is a precursor for atomic layer or chemical vapour deposition, a fragment of one or the product of its earlier exchanges, and the other a co-reactant, etchant, by-product or radical that it may meet. Such reactions run where doses overlap, and are only analogues of those on a surface. The reaction was listed by rule, so the same pair may react faster in another way, and its molecules may never have been made. Each is taken as a monomer, though some, such as BH3 and many of Al's, dimerise. Formulas show which atoms are joined, and no multiple bonds.", "method": {"program": "PySCF 2.15.1, in Gaussian basis sets with density fitting. Elements beyond Kr have scalar-relativistic core potentials, and lighter ones no relativity.", "search": "The learned potential OrbMol-v2 searched each molecule's shapes, conformers and spins. It sought the path from random guesses with the bonds half made, and by drawing the free molecules together, and followed each saddle down on both sides. Isomers of one complex are taken to interconvert freely.", "structures": "The lowest few forms of each molecule and the lowest path's saddles were relaxed in ωB97X-D3(BJ), in def2-TZVP with def2-SVP on C and H. So were that path's intermediates, and the reactants' complex and the deepest one where the potential binds them by over 34 kJ/mol, in one whole spin. That functional also gave the harmonic vibrations (by finite differences), the dipoles, the Mayer bond orders and the Hirshfeld charges, whose free atoms are spherical, spin-restricted Hartree–Fock ones.", "energies": "Single points on those structures in def2-TZVPD, with no counterpoise correction. ωB97M-V is the main method, and each molecule has the spin that is lowest in it. Open shells are unrestricted, and so is a singlet saddle, pair's complex or molecule with a partly filled d shell, where ωB97X-D3(BJ) finds that lower. Those states were tested for stability only in that functional, from which the others start. The d⁰ molecules of Cr, Ru and Os were tested too, unless a doubt says otherwise, but are taken as open shells only where all four functionals prefer that by 8 kJ/mol or more, since exact exchange favours it. Other singlet molecules are restricted and untested. r²SCAN has no exact exchange, and usually puts barriers too low. Spin–orbit coupling is left out, but for the levels of free O, OH and halogen atoms, which are from separate first-order PBE0 runs in our DFT code.", "CCSD(T)": "On restricted Hartree–Fock orbitals with a frozen core, in def2-TZVPP, plus MP2's change on going to def2-QZVPP. It isn't extrapolated to a complete basis. Transition metals' outer s and p shells, and the d shells of Ga to Br and In to I, are correlated in these valence bases with no counterpoise correction, which overbinds their saddles and complexes (by up to 26 kJ/mol, or 39%, in a few tests in MP2).", "thermal_terms": "Ideal gases at 1 bar, of rigid rotors with unscaled harmonic vibrations, each in one conformer. The entropy of modes under about 100 cm⁻¹ is damped by Grimme's formula. All the methods share these terms.", "rates": "Transition-state theory from the free reactants over each saddle, with Eckart's tunnelling. That is in series with their meeting, as hard spheres 5 Å across, and with the products' parting, by detailed balance with such a meeting (or for a single product, with its falling apart at kT/h). They're forward rates, in the limit of high pressure, with any complex in a steady state. An error of 10 kJ/mol changes one eightfold at 300 °C. The shared entropies' error can be tenfold too, and isn't in the spread."}, "known_errors": ["Against measurements on small molecules, ωB97M-V missed three of our five marks. Its reaction enthalpies are off by 7 kJ/mol on average (8%) in 27 cases with no transition metal, which passed, and by 20 (24%) in 14 with one, which missed. Its 16 rates of abstraction are off threefold on average, which passed. Its 12 other rates are off twentyfold, and their changes between like cases by 106%, which missed. The worst are its only two of transition metals: Ti(NMe2)4 with NH3 is ten million times too slow, for no known reason, and Fe(CO)4 with H2, which changes spin, 20,000 times too fast. Its 20 activation energies are off by 7 kJ/mol (42%), which missed. In that order CCSD(T), which lacks that Ti case, is off by 6%, 16%, elevenfold, eightfold and 21%. Four more cases have no calculated rate. Nearly all the rates are of silanes and germanes, and none is of Mo, W, Ru, Rh or Ir, nor of an exchange between centres, a silylation, an addition to an oxo or a transfer of O.", "In 47 random cases with a rate, most of them small, a separate search from other random starts gave one over ten times higher in 1 (2%), by 300,000 times, and over ten times lower in 2.", "DFT refines only the potential's lowest saddle for a stage, unless that fails. "], "molecules": {"Rh(EtCp)": {"spin": "triplet", "other_spins_over_it_kJ_mol": {"singlet, as one determinant that mixes spins (⟨S²⟩ is 1.00 in ωB97M-V), so the pure spin's gap can be twice this": {"ωB97M-V": 26.9, "PW6B95-D3(BJ)": 24.5, "PBE0-D3(BJ)": 25.5, "r²SCAN-D4": 23.7}}, "charges_e": ["Rh +0.23"], "dipole_D": 1.5, "symmetry_number": 1}, "Cl2": {"spin": "singlet", "reacting_bonds": ["Cl–Cl 1.98 Å, order 1.10"], "charges_e": ["Cl -0.00"], "dipole_D": 0.0, "symmetry_number": 2}, "Rh(EtCp)Cl2": {"spin": "singlet", "reacting_bonds": ["Rh–Cl 2.27 Å, order 0.86", "Rh–Cl 2.26 Å, order 0.88"], "charges_e": ["Rh +0.39"], "dipole_D": 8.65, "symmetry_number": 1}}, "the_parted_bond_in_the_product": "Cl–Cl 3.27 Å, order 0.02", "reaction_enthalpy_at_298_K_kJ_mol": {"ωB97M-V": -433.1, "PW6B95-D3(BJ)": -446.0, "PBE0-D3(BJ)": -454.1, "r²SCAN-D4": -506.0, "CCSD(T)": -482.3, "range": "72.9 kJ/mol, 16% of their mean size", "signs": "agree"}, "of_which_zero_point_kJ_mol": 9.9, "reaction_entropy_at_298_K_J_mol_K": -167.2, "ωB97M-V_reaction_free_energy_at_1_bar_kJ_mol": {"100 °C": -370.1, "200 °C": -352.6, "300 °C": -335.2, "400 °C": -317.7}, "paths": [{"whole_spin": "singlet", "tries": 76, "path": "The lowest found. A lower one may exist.", "stages": [{"no_barrier": "On the potential the free reactants can fall together into the product with no barrier. ωB97X-D3(BJ) single points at 27 places on that approach, from +48 to -454 kJ/mol over those molecules in their lowest spins, show none over 4 kJ/mol, though one between two of them wouldn't show, and that functional and basis tend to bind more than ωB97M-V does."}]}, {"whole_spin": "triplet", "tries": 88, "path": "The lowest found. A lower one may exist.", "stages": [{"no_barrier": "On the potential the free reactants can fall together into the product with no barrier. ωB97X-D3(BJ) single points at 23 places on that approach, from -7 to -386 kJ/mol over those molecules in their lowest spins, show none over 4 kJ/mol, though one between two of them wouldn't show, and that functional and basis tend to bind more than ωB97M-V does."}]}], "rates": {"whole_spin": "singlet", "no_saddle": "The methods enter only by the reaction's free energy, so their agreement says nothing of the rate's error.", "°C": [100, 200, 300, 400], "log10_rate_constant_cm3_per_molecule_and_s": {"hard spheres": [-9.5, -9.5, -9.4, -9.4]}, "ωB97M-V_log10_chance_per_collision": [0.0, 0.0, 0.0, 0.0], "ωB97M-V_limited_at_300_°C_by": "the reactants' meeting, so this is only a ceiling, and the need to line up can make the real rate far lower"}, "doubts": ["A single product has to lose its energy in collisions, so at a reactor's low pressure the rate can be far lower, or the product may fall apart in another way.", "Some of these results are doubtful; see the notes after them."], "notes_on_the_results": {"doubts": ["The rate is the singlet path's, which the reactants in their lowest spins can reach only by a change of spin. That crossing wasn't calculated, and can make it far slower."]}, "run_times": ["search over shapes, conformers and spins, with the learned potential OrbMol-v2, 3 runs (2 to 19 atoms): 12 to 160 s each on 4 vCPUs (AMD EPYC).", "ωB97X-D3(BJ) relaxations and vibrations, and single points in four functionals, in PySCF (17 atoms): 2,721 s on 16 vCPUs (AMD EPYC).", "ωB97X-D3(BJ) relaxations and vibrations, and single points in four functionals, in PySCF (2 atoms): 15 s on 4 vCPUs (Intel Xeon).", "ωB97X-D3(BJ) relaxations and vibrations, and single points in four functionals, in PySCF (19 atoms): 5,605 s on 8 vCPUs (AMD EPYC).", "search for a reaction's path, with the learned potential OrbMol-v2, 2 runs (19 atoms): 336 to 475 s each on 16 vCPUs (AMD EPYC).", "ωB97X-D3(BJ) single points along a path, in PySCF, 2 runs (19 atoms): 1,588 to 5,919 s each on 8 vCPUs (AMD EPYC, Intel Xeon).", "ωB97X-D3(BJ) relaxation of a complex, its vibrations, and single points in four functionals, in PySCF (19 atoms): 6,582 s on 8 vCPUs (Intel Xeon).", "CCSD(T) in a triple-zeta basis, and MP2 in that and a quadruple-zeta one, in PySCF, 2 runs (17 to 19 atoms): 11,376 to 18,105 s each on 32 vCPUs (AMD EPYC).", "CCSD(T) in a triple-zeta basis, and MP2 in that and a quadruple-zeta one, in PySCF (2 atoms): 20 s on 4 vCPUs (AMD EPYC)."]}